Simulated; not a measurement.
{"formula": "Gd3BiO7", "space_group": "P-1", "property": "phonon spectrum", "method": {"name": "harmonic phonons by finite displacements in r²SCAN", "program": "The DFT code for the forces and phonopy 4.13 for the interpolation, with our own scripts for the force constants and sums", "known_error": "In our tests of r²SCAN on magnetic insulators, mostly with a U, the highest optical frequency at Γ, without any longitudinal shift, was typically 1% from the measured one and at worst 35% (17 crystals), and the entropy, which lacks the spins' part, up to 22% too low (4)."}, "notes": ["The force constants are from frozen waves at 8 distinct wavevectors, on a superlattice that is at least 13 Å across.", "The LO–TO splitting is from Born charges and ε∞ found by perturbation theory with PBEsol, on the crystal as relaxed in PBEsol, so the longitudinal modes and the highest frequency are less sure than the rest.", "The sums over the modes are given whether or not the crystal survives to each temperature, and leave out anharmonicity, thermal expansion and the spins' part.", "An instability between the calculated wavevectors could be missed, as could a weak one to a uniform strain.", "The Debye temperature is that of a Debye spectrum with the same mean frequency, and can lie far from the usual one, which rests on the sound waves.", "The dispersion's lines are in the reciprocal axes of the conventional cell, and run from Γ up to the wave that doubles the primitive cell. A point with * is interpolated, which is least sure for the lowest branches, and can make a real mode imaginary. At ζ = 0 the longitudinal modes have their shift for that direction.", "Wavevectors q are in the reciprocal axes of the conventional cell.", "The vibrations are calculated without spin–orbit coupling, which can shift them with such heavy atoms.", "The remaining notes are on the crystal's structure and ground state.", "The gap in r²SCAN is typically 20 to 30% too narrow, by our tests.", "r²SCAN can choose the wrong magnetic order, or give one to a crystal that really has none."], "caution": "The crystal's structure or ground state is in some doubt; see the notes after the results.", "values": {"has_imaginary_modes": false, "highest_frequency_cm-1": 667, "optical_frequencies_at_gamma_cm-1": [71, 84, 84, 88, 97, 105, 106, 113, 117, 122, 123, 132, 136, 142, 153, 154, 168, 170, 173, 179, 189, 195, 213, 223, 236, 239, 249, 258, 270, 279, 285, 292, 299, 311, 325, 326, 334, 336, 338, 345, 359, 362, 369, 371, 395, 413, 416, 420, 423, 470, 473, 502, 504, 529, 540, 552, 571, 584, 599, 610, 613, 643, 666], "frequencies_at_zone_boundary_cm-1": {"q = (1/2, 1/2, 1/2)": [46, 68, 82, 84, 94, 95, 101, 101, 107, 108, 109, 111, 115, 116, 124, 131, 138, 144, 161, 163, 169, 173, 180, 181, 185, 191, 212, 223, 258, 265, 268, 274, 285, 290, 301, 301, 310, 310, 323, 323, 328, 331, 348, 360, 368, 379, 379, 382, 397, 418, 444, 451, 479, 484, 521, 524, 524, 548, 565, 568, 568, 591, 630, 635, 651, 661], "q = (1/2, 1/2, 0)": [53, 73, 79, 80, 85, 87, 93, 96, 105, 106, 110, 112, 114, 117, 120, 130, 135, 151, 154, 162, 177, 184, 186, 190, 194, 214, 219, 222, 229, 246, 263, 268, 276, 296, 302, 309, 311, 312, 314, 327, 327, 346, 346, 360, 371, 378, 387, 390, 400, 412, 448, 469, 483, 491, 498, 510, 526, 529, 551, 572, 584, 616, 621, 632, 652, 661], "q = (0, 1/2, 0)": [55, 61, 63, 70, 86, 91, 93, 97, 100, 105, 105, 115, 123, 125, 130, 131, 140, 146, 157, 165, 168, 178, 183, 185, 208, 214, 219, 226, 232, 240, 271, 279, 284, 288, 297, 304, 306, 310, 326, 331, 334, 348, 348, 356, 371, 386, 404, 407, 407, 413, 432, 437, 493, 498, 508, 515, 520, 526, 568, 569, 600, 607, 610, 637, 640, 666], "q = (0, 0, 1/2)": [56, 62, 63, 63, 81, 88, 95, 98, 108, 109, 110, 116, 119, 122, 125, 135, 148, 152, 154, 161, 169, 171, 172, 180, 186, 198, 221, 230, 243, 267, 271, 273, 285, 295, 298, 312, 320, 328, 329, 335, 341, 349, 356, 364, 368, 374, 385, 397, 412, 419, 431, 436, 466, 490, 514, 516, 534, 552, 575, 575, 581, 604, 612, 612, 656, 663], "q = (1/2, 0, 0)": [56, 57, 66, 74, 80, 84, 95, 100, 100, 108, 109, 112, 119, 123, 127, 131, 136, 146, 164, 166, 172, 181, 184, 184, 189, 220, 229, 239, 240, 241, 265, 270, 286, 296, 300, 302, 319, 324, 329, 329, 331, 338, 348, 350, 360, 376, 382, 385, 416, 420, 437, 453, 467, 494, 504, 505, 523, 551, 553, 579, 593, 597, 617, 636, 651, 662], "q = (0, 1/2, 1/2)": [67, 70, 79, 80, 84, 87, 90, 94, 96, 108, 111, 116, 123, 125, 126, 136, 139, 145, 153, 154, 172, 174, 178, 184, 194, 196, 213, 217, 245, 264, 275, 279, 288, 288, 292, 299, 305, 316, 319, 332, 340, 344, 351, 363, 376, 378, 394, 394, 412, 418, 427, 448, 481, 491, 505, 516, 528, 549, 561, 567, 586, 607, 618, 631, 650, 662], "q = (1/2, 0, 1/2)": [70, 73, 74, 79, 79, 88, 93, 95, 102, 102, 108, 117, 118, 124, 128, 137, 148, 156, 156, 162, 163, 165, 177, 180, 193, 199, 230, 231, 264, 265, 271, 278, 282, 286, 295, 309, 312, 316, 322, 323, 337, 347, 348, 357, 364, 371, 383, 385, 391, 422, 434, 447, 470, 489, 520, 522, 537, 543, 566, 569, 587, 588, 613, 628, 653, 665]}, "dispersion_cm-1": {"(ζ, 0, 0)": {"ζ = 0": [0, 0, 0, 72, 84, 85, 88, 97, 105, 106, 113, 117, 122, 123, 132, 136, 142, 153, 155, 168, 170, 173, 179, 195, 199, 213, 225, 239, 243, 249, 265, 275, 279, 285, 298, 311, 312, 326, 328, 334, 336, 338, 345, 359, 369, 369, 395, 404, 416, 417, 423, 470, 471, 474, 504, 504, 540, 541, 560, 571, 585, 610, 610, 628, 643, 666], "ζ = 1/4*": [35, 38, 67, 68, 81, 84, 92, 98, 101, 107, 108, 113, 117, 121, 123, 134, 143, 154, 164, 166, 172, 178, 181, 188, 194, 217, 228, 238, 243, 246, 265, 269, 287, 289, 300, 306, 319, 323, 327, 330, 334, 337, 349, 358, 361, 370, 389, 398, 415, 419, 430, 458, 470, 486, 503, 506, 532, 545, 555, 576, 591, 602, 613, 633, 647, 664], "ζ = 1/2": [56, 57, 66, 74, 80, 84, 95, 100, 100, 108, 109, 112, 119, 123, 127, 131, 136, 146, 164, 166, 172, 181, 184, 184, 189, 220, 229, 239, 240, 241, 265, 270, 286, 296, 300, 302, 319, 324, 329, 329, 331, 338, 348, 350, 360, 376, 382, 385, 416, 420, 437, 453, 467, 494, 504, 505, 523, 551, 553, 579, 593, 597, 617, 636, 651, 662]}, "(0, ζ, 0)": {"ζ = 0": [0, 0, 0, 71, 84, 85, 88, 97, 106, 109, 113, 117, 122, 123, 132, 139, 145, 153, 154, 168, 170, 173, 185, 192, 195, 213, 223, 239, 240, 249, 258, 271, 279, 286, 293, 309, 311, 326, 334, 336, 338, 345, 354, 359, 368, 369, 393, 395, 415, 416, 423, 470, 470, 501, 502, 504, 529, 540, 556, 571, 599, 604, 610, 623, 643, 666], "ζ = 1/4*": [36, 38, 65, 69, 81, 88, 91, 94, 100, 102, 113, 116, 121, 125, 127, 135, 144, 149, 160, 163, 170, 181, 185, 189, 200, 207, 225, 232, 235, 245, 266, 272, 279, 290, 294, 302, 315, 320, 327, 333, 336, 344, 349, 362, 371, 377, 397, 401, 413, 418, 421, 452, 481, 499, 507, 514, 523, 532, 563, 570, 599, 605, 610, 630, 642, 666], "ζ = 1/2": [55, 61, 63, 70, 86, 91, 93, 97, 100, 105, 105, 115, 123, 125, 130, 131, 140, 146, 157, 165, 168, 178, 183, 185, 208, 214, 219, 226, 232, 240, 271, 279, 284, 288, 297, 304, 306, 310, 326, 331, 334, 348, 348, 356, 371, 386, 404, 407, 407, 413, 432, 437, 493, 498, 508, 515, 520, 526, 568, 569, 600, 607, 610, 637, 640, 666]}, "(0, 0, ζ)": {"ζ = 0": [0, 0, 0, 77, 84, 84, 88, 98, 105, 106, 113, 117, 122, 123, 132, 137, 143, 153, 155, 168, 170, 173, 179, 189, 195, 213, 231, 239, 241, 249, 260, 270, 279, 292, 299, 311, 322, 326, 333, 336, 337, 345, 359, 362, 369, 371, 395, 407, 416, 416, 423, 436, 470, 485, 504, 526, 533, 540, 560, 571, 584, 603, 610, 628, 643, 666], "ζ = 1/4*": [30, 34, 58, 76, 80, 86, 90, 96, 103, 107, 109, 116, 118, 127, 130, 137, 145, 153, 159, 161, 166, 171, 178, 187, 196, 200, 224, 235, 243, 257, 265, 274, 283, 294, 297, 313, 322, 327, 328, 336, 339, 346, 357, 366, 367, 372, 394, 396, 414, 420, 426, 436, 468, 487, 508, 522, 532, 548, 566, 574, 583, 602, 611, 621, 649, 665], "ζ = 1/2": [56, 62, 63, 63, 81, 88, 95, 98, 108, 109, 110, 116, 119, 122, 125, 135, 148, 152, 154, 161, 169, 171, 172, 180, 186, 198, 221, 230, 243, 267, 271, 273, 285, 295, 298, 312, 320, 328, 329, 335, 341, 349, 356, 364, 368, 374, 385, 397, 412, 419, 431, 436, 466, 490, 514, 516, 534, 552, 575, 575, 581, 604, 612, 612, 656, 663]}}, "density_of_states": {"bin_width_cm-1": 40, "percent_of_modes": [0, 5, 14, 9, 9, 5, 6, 9, 9, 7, 4, 3, 4, 4, 4, 4, 3]}, "mean_frequency_cm-1": 300, "mean_frequency_by_element_cm-1": {"Gd": 133, "Bi": 162, "O": 391}, "debye_temperature_of_the_mean_frequency_K": 575, "widest_gap_cm-1": 0, "zero_point_energy_meV_per_atom": 55.8, "vibrational_free_energy_meV_per_atom": {"50 K": 55, "100 K": 53, "200 K": 42, "298 K": 21, "600 K": -78, "1000 K": -267}, "vibrational_entropy_J_per_K_mol_atoms": {"50 K": 1.9, "100 K": 6.6, "200 K": 15.9, "298 K": 23.4, "600 K": 38.9, "1000 K": 51.2}, "isochoric_heat_capacity_J_per_K_mol_atoms": {"50 K": 4.1, "100 K": 9.7, "200 K": 17.0, "298 K": 20.4, "600 K": 23.6, "1000 K": 24.4}, "isochoric_specific_heat_at_298_K_J_per_g_K": 0.283, "mean_on_site_force_constant_N_per_m": {"Gd": 206, "Bi": 470, "O": 164}, "rms_displacement_along_one_axis_at_298_K_Å": {"Gd": 0.068, "Bi": 0.056, "O": 0.085}, "rms_displacement_along_one_axis_at_0_K_Å": {"Gd": 0.031, "Bi": 0.026, "O": 0.058}, "rms_displacement_by_axis_at_298_K_Å": {"Gd": {"a": 0.066, "b": 0.067, "c": 0.072}, "Bi": {"a": 0.053, "b": 0.057, "c": 0.057}, "O": {"a": 0.081, "b": 0.085, "c": 0.087}}}, "structure": {"cell": {"a": 6.574, "b": 6.568, "c": 7.737, "alpha": 73.08, "beta": 89.76, "gamma": 81.45}, "sites": [["Gd", "2i", 0.2626, 0.4791, 0.3855], ["Gd", "2i", 0.269, 0.4638, 0.8825], ["Gd", "2i", 0.4616, 0.9953, 0.252], ["Bi", "1a", 0, 0, 0], ["Bi", "1b", 0, 0, 0.5], ["O", "2i", 0.0691, 0.6571, 0.619], ["O", "2i", 0.0745, 0.6729, 0.0391], ["O", "2i", 0.1161, 0.9063, 0.2742], ["O", "2i", 0.294, 0.0714, 0.514], ["O", "2i", 0.2974, 0.0744, 0.9522], ["O", "2i", 0.4427, 0.3541, 0.1672], ["O", "2i", 0.4532, 0.3631, 0.6545]], "relaxed_in": "r²SCAN", "starting_structure": "a guess, made by putting other elements into another crystal's structure, and relaxing or resizing it with learned potentials"}, "ground_state": {"method": "r²SCAN", "program": "dft", "energy_above_hull_meV_per_atom": 0, "magnetic_order": "antiferromagnetic", "kind_of_order_is_decided_in_this_method": false}, "notes_on_the_results": {"notes": ["The optical frequencies at Γ are without the shift of the longitudinal modes, which takes none above the highest.", "The zone's boundary is listed only where a wave doubles the cell. The softest mode there has 70% of its kinetic energy on Gd and 21% on O. O moves furthest.", "The spectrum has no gap wider than 6 cm⁻¹.", "The forces are those of its calculated antiferromagnetic order at 0 K.", "The remaining notes are on the crystal's structure and ground state.", "An estimate puts this formula's other structure higher. It rests on a stored DFT result in the DFT code's r²SCAN+rVV10, shifted by a fit to the scale of the DFT code's r²SCAN. Only the shift depends on a structure that a learned potential relaxed.", "The magnetic order is undecided, since the lowest states are too close to rank with confidence."]}, "run_times": {"this_property": ["r²SCAN single point, 313 runs (spin-polarised): from 44 s (22 atoms, 96 k-points) to 3.1 min (44 atoms, 48 k-points) on 16 vCPUs, summing to 9.7 h.", "PBEsol single point (22 atoms, 36 k-points, spin-polarised): 62 s on 4 vCPUs (AMD EPYC).", "PBEsol single point (22 atoms, 140 k-points, spin-polarised): 57 s on 16 vCPUs (AMD EPYC).", "PBEsol relaxation (22 atoms, 36 k-points, spin-polarised, 6 steps): 32 s on 16 vCPUs (AMD EPYC).", "PBEsol single point with band energies, 2 runs (22 atoms, 140 k-points, spin-polarised): 74 s (bands at 29 k-points) and 2.1 min (bands at 145 k-points) on 16 vCPUs (AMD EPYC).", "PBEsol DFPT permittivity and Born charges with their ground state (22 atoms, 80 k-points, 360-point k-mesh for the field's response in a reduced basis, spin-polarised): 7.3 min on 32 vCPUs (AMD EPYC).", "phonopy, phonon spectrum and thermal properties from given force constants (22 atoms): 25 s on 4 vCPUs (Intel Xeon).", "phonopy, phonon density of states from given force constants (22 atoms): 9 s on 4 vCPUs (Intel Xeon).", "phonopy, phonon dispersion from given force constants (22 atoms): 1 s on 4 vCPUs (Intel Xeon).", "Together these used 161 vCPU-hours."]}}